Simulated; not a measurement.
{"formula": "Ba6Y2W3O18", "space_group": "R-3m", "property": "orbital make-up of the electronic states", "method": {"name": "r²SCAN, with Löwdin's projections of the states", "program": "our DFT code", "known_error": "In our tests on 61 crystals, our DFT code and VASP agreed within 0.05 eV on a centre and 1 point on a share nine times in ten, but another choice of orbitals often changes a share by 10 to 60% of itself, and typically moves a centre by 0.1 eV, or by 0.3 for an early metal's d and 0.7 for a metal's p."}, "notes": ["Our DFT code projects the states on free atoms' orbitals, made orthogonal by Löwdin's method, and our own script averages over energy, so counts and shares are approximate.", "A shell's centre is the mean energy of the middle 80% of its filled states, over all its element's atoms, and its marks are the means around their 10% and 90% points. Its count includes its share of the bonds, so a formally empty shell has one too.", "What a shell has below the lowest energy that is counted, as in the 2s bands of N, O and F, is left out, so its count can be short.", "Energies are from the valence-band top, and states are counted down to −12 eV, or −17 for Ba 5p. A shell may have gaps between its marks, so its centre is a mean and needn't be a level. Weight in a distant band can pull a mark far out, and the centre too.", "The shares of the highest filled and the lowest empty state are means over any states that are degenerate with them. Those within 0.3 eV can differ, since a flatter band nearby can outweigh that state.", "The rest of the states lies in shells that aren't named, such as most elements' outer s, or in no orbital, as between the atoms. Most metals' empty p shells aren't projected on, so their neighbours' counts and shares take in part of that weight.", "The empty d shell of Ba is projected on for the shares, and not for the counts.", "The d shells of Ba and Y are wide enough to take in part of the neighbours' states, so their weight in the filled states can be too high.", "These states are calculated without spin–orbit coupling, which would split Ba 5p and W 5d.", "The remaining notes are on the crystal's structure and ground state.", "In a wide-gap oxide of Ti, V, Nb, Ta, Mo or W, the gap in r²SCAN is typically 0 to 15% below the measured edge of absorption, by our tests."], "structure": {"cell": {"a": 5.894, "c": 42.906}, "sites": [["Ba", "6c", 0, 0, 0.0884], ["Ba", "6c", 0, 0, 0.1872], ["Ba", "6c", 0, 0, 0.3639], ["Y", "6c", 0, 0, 0.2752], ["W", "3a", 0, 0, 0], ["W", "6c", 0, 0, 0.4491], ["O", "18h", 0.1531, 0.8469, 0.4186], ["O", "18h", 0.1546, 0.8454, 0.9743], ["O", "18h", 0.1579, 0.8421, 0.5302]], "relaxed_in": "r²SCAN", "starting_structure": "a guess, made by putting other elements into another crystal's structure, and relaxing or resizing it with learned potentials"}, "values": {"filled_shells": {"Ba 5p": {"electrons_per_atom": 5.9, "centre_eV": -10.68, "lower_mark_eV": -11.1, "upper_mark_eV": -9.7}, "Y 4d": {"electrons_per_atom": 1.3, "centre_eV": -2.49, "lower_mark_eV": -6.3, "upper_mark_eV": -0.8}, "W 5d": {"electrons_per_atom": 3.1, "centre_eV": -3.96, "lower_mark_eV": -4.7, "upper_mark_eV": -3.3}, "O 2p": {"electrons_per_atom": 5.0, "centre_eV": -1.96, "lower_mark_eV": -4.2, "upper_mark_eV": -0.4}}, "shares_within_0.3_eV_of_the_valence_band_top_percent": {"O 2p": 95, "Ba 5d": 2, "Y 4d": 1, "the rest": 2}, "shares_within_0.3_eV_of_the_conduction_band_bottom_percent": {"W 5d": 58, "O 2p": 20, "Y 4d": 11, "Ba 5d": 7, "the rest": 4}, "shares_of_the_highest_filled_state_percent": {"O 2p": 99, "the rest": 1}, "shares_of_the_lowest_empty_state_percent": {"W 5d": 61, "O 2p": 17, "Y 4d": 11, "Ba 5d": 8, "the rest": 3}}, "ground_state": {"method": "r²SCAN", "program": "our DFT code", "energy_above_hull_meV_per_atom": 0, "magnetic_order": "none"}, "notes_on_the_results": {"notes": ["The highest energy at which Ba 5p holds most of the states is −10.26 eV, and the next band begins 5.35 eV above that."]}, "run_times": {"this_property": ["Our DFT code, r²SCAN single point with density of states, 2 runs (29 atoms, 5×5×5 k-mesh, 11×11×11 k-mesh for the density of states): 68 to 74 s each on 16 vCPUs (AMD EPYC).", "Of these, the runs added for the analysis of the shells (methods run: r²SCAN) used 18 vCPU-minutes.", "Of these, the runs added for the analysis of the band edges (methods run: r²SCAN) used 20 vCPU-minutes.", "A calculation may also rest on runs that weren't added for it."]}}